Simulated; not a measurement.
{"reaction": "Rh(EtCp) + CH3OH → RhH(CH3O)(EtCp)", "what": "Oxidative addition in the gas: the metal inserts into the O–H bond of CH3OH.", "abbreviations": {"EtCp": "ethylcyclopentadienyl, C7H9"}, "about": "One reaction of two uncharged molecules in the gas. The first is a precursor for atomic layer or chemical vapour deposition, a fragment of one or the product of its earlier exchanges, and the other a co-reactant, etchant, by-product or radical that it may meet. Such reactions run where doses overlap, and are only analogues of those on a surface. The reaction was listed by rule, so the same pair may react faster in another way, and its molecules may never have been made. Each is taken as a monomer, though some, such as BH3 and many of Al's, dimerise. Formulas show which atoms are joined, and no multiple bonds.", "method": {"program": "PySCF 2.15.1, in Gaussian basis sets with density fitting. Elements beyond Kr have scalar-relativistic core potentials, and lighter ones no relativity.", "search": "The learned potential OrbMol-v2 searched each molecule's shapes, conformers and spins. It sought the path from random guesses with the bonds half made, and by drawing the free molecules together, and followed each saddle down on both sides. Isomers of one complex are taken to interconvert freely.", "structures": "The lowest few forms of each molecule and the lowest path's saddles were relaxed in ωB97X-D3(BJ), in def2-TZVP with def2-SVP on C and H. So were that path's intermediates, and the reactants' complex and the deepest one where the potential binds them by over 34 kJ/mol, in one whole spin. That functional also gave the harmonic vibrations (by finite differences), the dipoles, the Mayer bond orders and the Hirshfeld charges, whose free atoms are spherical, spin-restricted Hartree–Fock ones.", "energies": "Single points on those structures in def2-TZVPD, with no counterpoise correction. ωB97M-V is the main method, and each molecule has the spin that is lowest in it. Open shells are unrestricted, and so is a singlet saddle, pair's complex or molecule with a partly filled d shell, where ωB97X-D3(BJ) finds that lower. Those states were tested for stability only in that functional, from which the others start. The d⁰ molecules of Cr, Ru and Os were tested too, unless a doubt says otherwise, but are taken as open shells only where all four functionals prefer that by 8 kJ/mol or more, since exact exchange favours it. Other singlet molecules are restricted and untested. r²SCAN has no exact exchange, and usually puts barriers too low. Spin–orbit coupling is left out, but for the levels of free O, OH and halogen atoms, which are from separate first-order PBE0 runs in our DFT code.", "thermal_terms": "Ideal gases at 1 bar, of rigid rotors with unscaled harmonic vibrations, each in one conformer. The entropy of modes under about 100 cm⁻¹ is damped by Grimme's formula. All the methods share these terms.", "rates": "Transition-state theory from the free reactants over each saddle, with Eckart's tunnelling. That is in series with their meeting, as hard spheres 5 Å across, and with the products' parting, by detailed balance with such a meeting (or for a single product, with its falling apart at kT/h). They're forward rates, in the limit of high pressure, with any complex in a steady state. An error of 10 kJ/mol changes one eightfold at 300 °C. The shared entropies' error can be tenfold too, and isn't in the spread."}, "known_errors": ["Against measurements on small molecules, ωB97M-V missed three of our five marks. Its reaction enthalpies are off by 7 kJ/mol on average (8%) in 27 cases with no transition metal, which passed, and by 20 (24%) in 14 with one, which missed. Its 16 rates of abstraction are off threefold on average, which passed. Its 12 other rates are off twentyfold, and their changes between like cases by 106%, which missed. The worst are its only two of transition metals: Ti(NMe2)4 with NH3 is ten million times too slow, for no known reason, and Fe(CO)4 with H2, which changes spin, 20,000 times too fast. Its 20 activation energies are off by 7 kJ/mol (42%), which missed. In that order CCSD(T), which lacks that Ti case, is off by 6%, 16%, elevenfold, eightfold and 21%. Four more cases have no calculated rate. Nearly all the rates are of silanes and germanes, and none is of Mo, W, Ru, Rh or Ir, nor of an exchange between centres, a silylation, an addition to an oxo or a transfer of O.", "In 47 random cases with a rate, most of them small, a separate search from other random starts gave one over ten times higher in 1 (2%), by 300,000 times, and over ten times lower in 2.", "DFT refines only the potential's lowest saddle for a stage, unless that fails. "], "molecules": {"Rh(EtCp)": {"spin": "triplet", "other_spins_over_it_kJ_mol": {"singlet, as one determinant that mixes spins (⟨S²⟩ is 1.00 in ωB97M-V), so the pure spin's gap can be twice this": {"ωB97M-V": 26.9, "PW6B95-D3(BJ)": 24.5, "PBE0-D3(BJ)": 25.5, "r²SCAN-D4": 23.7}}, "charges_e": ["Rh +0.23"], "dipole_D": 1.5, "symmetry_number": 1}, "CH3OH": {"spin": "singlet", "reacting_bonds": ["O–H 0.96 Å, order 0.98"], "charges_e": ["O -0.26"], "dipole_D": 1.78, "symmetry_number": 1}, "RhH(CH3O)(EtCp)": {"spin": "singlet", "reacting_bonds": ["Rh–O 1.90 Å, order 0.76", "Rh–H 1.56 Å, order 0.92"], "charges_e": ["Rh +0.34"], "dipole_D": 3.34, "symmetry_number": 1}}, "the_parted_bond_in_the_product": "O–H 2.46 Å, order 0.02", "reaction_enthalpy_at_298_K_kJ_mol": {"ωB97M-V": -100.0, "PW6B95-D3(BJ)": -106.7, "PBE0-D3(BJ)": -113.4, "r²SCAN-D4": -169.7, "range": "69.7 kJ/mol, 57% of their mean size", "signs": "agree"}, "of_which_zero_point_kJ_mol": -0.3, "reaction_entropy_at_298_K_J_mol_K": -181.2, "ωB97M-V_reaction_free_energy_at_1_bar_kJ_mol": {"100 °C": -31.8, "200 °C": -12.9, "300 °C": 5.9, "400 °C": 24.6}, "paths": [{"whole_spin": "singlet", "tries": 208, "path": "The lowest found. A lower one may exist.", "stages": [{"saddle_between": "the reactants' complex and the product, by descents on the potential, whose saddle is like this one", "imaginary_mode_cm-1": "1286i", "enthalpy_over_the_free_reactants_at_298_K_kJ_mol": {"ωB97M-V": 8.8, "PW6B95-D3(BJ)": 1.8, "PBE0-D3(BJ)": -4.9, "r²SCAN-D4": -48.7, "range": "57.5 kJ/mol, 358% of their mean size", "signs": "differ"}, "of_which_zero_point_kJ_mol": -6.7, "entropy_at_298_K_J_mol_K": -194.9, "parting": ["O–H 1.29 Å, order 0.41"], "forming": ["Rh–O 2.10 Å, order 0.38", "Rh–H 1.63 Å, order 0.55"], "other_bonds_between_the_two": ["Rh–C 2.33 Å, order 0.23", "Rh–H 1.88 Å, order 0.22"], "charge_on_the_first_reactants_atoms_e": 0.1, "structure_Å": "Rh 0.00 0.00 0.00; C -0.83 -3.50 -0.04; H -0.77 -4.54 0.31; H -1.02 -2.85 0.83; H -1.70 -3.43 -0.71; C 0.46 -3.09 -0.76; H 0.63 -3.75 -1.63; H 1.32 -3.22 -0.09; C 0.45 -1.66 -1.24; C -0.63 -1.03 -2.00; H -1.61 -1.48 -2.21; C -0.23 0.26 -2.33; H -0.83 1.01 -2.83; C 1.11 0.46 -1.80; H 1.71 1.36 -1.93; C 1.58 -0.77 -1.27; H 2.57 -0.99 -0.88; C -1.13 1.04 1.76; H -0.32 1.53 1.06; H -2.13 1.33 1.41; H -0.88 1.55 2.71; O -0.98 -0.35 1.83; H 0.28 -0.46 1.54"}]}, {"whole_spin": "triplet", "tries": 208, "path": "The lowest found. A lower one may exist.", "stages": [{"saddle_between": "the reactants' complex and the product, by descents on the potential, whose saddle is like this one", "imaginary_mode_cm-1": "1180i", "enthalpy_over_the_free_reactants_at_298_K_kJ_mol": {"ωB97M-V": 46.3, "PW6B95-D3(BJ)": 38.5, "PBE0-D3(BJ)": 26.9, "r²SCAN-D4": -20.8, "range": "67.1 kJ/mol, 203% of their mean size", "signs": "differ"}, "of_which_zero_point_kJ_mol": -9.3, "entropy_at_298_K_J_mol_K": -162.9, "parting": ["O–H 1.46 Å, order 0.32"], "forming": ["Rh–O 2.02 Å, order 0.53", "Rh–H 1.59 Å, order 0.63"], "charge_on_the_first_reactants_atoms_e": 0.15, "spin_on_them": 1.72, "structure_Å": "Rh 0.00 0.00 0.00; C -3.25 -0.32 -1.62; H -3.41 -1.37 -1.32; H -4.06 -0.04 -2.30; H -2.30 -0.27 -2.18; C -3.21 0.61 -0.41; H -3.08 1.65 -0.74; H -4.17 0.56 0.13; C -2.11 0.29 0.57; C -1.72 -1.01 1.04; H -2.13 -1.96 0.69; C -0.72 -0.84 2.04; H -0.20 -1.65 2.57; C -0.50 0.55 2.23; H 0.21 1.00 2.93; C -1.35 1.25 1.34; H -1.44 2.33 1.23; C 2.54 1.53 -0.46; H 3.44 1.58 -1.09; H 2.08 2.53 -0.43; H 2.84 1.26 0.57; O 1.66 0.56 -1.01; H 0.33 1.17 -1.02"}], "lowest_complexes_found": [{"what": "the reactants' complex", "enthalpy_over_the_free_reactants_at_298_K_kJ_mol": {"ωB97M-V": -65.7, "PW6B95-D3(BJ)": -61.3, "PBE0-D3(BJ)": -64.4, "r²SCAN-D4": -80.1, "range": "18.8 kJ/mol, 28% of their mean size", "signs": "agree"}, "entropy_at_298_K_J_mol_K": -156.3, "parting": ["O–H 0.96 Å, order 0.96"], "forming": ["Rh–O 2.24 Å, order 0.20", "Rh–H 2.76 Å, order 0.00"], "charge_on_the_first_reactants_atoms_e": -0.16, "spin_on_them": 1.95}]}], "rates": {"whole_spin": "singlet", "°C": [100, 200, 300, 400], "log10_rate_constant_cm3_per_molecule_and_s": {"ωB97M-V": [-17.5, -17.2, -16.9, -16.7], "PW6B95-D3(BJ)": [-16.6, -16.5, -16.4, -16.2], "PBE0-D3(BJ)": [-15.9, -15.9, -15.8, -15.8], "r²SCAN-D4": [-9.9, -11.1, -11.8, -12.4], "range": [7.6, 6.1, 5.1, 4.3]}, "ωB97M-V_log10_chance_per_collision": [-8.1, -7.9, -7.6, -7.5], "ωB97M-V_limited_at_300_°C_by": "a saddle", "ωB97M-V_tunnelling_factor_at_the_highest_saddle": [2.4, 1.7, 1.5, 1.3]}, "doubts": ["A single product has to lose its energy in collisions, so at a reactor's low pressure the rate can be far lower, or the product may fall apart in another way.", "Some of these results are doubtful; see the notes after them."], "notes_on_the_results": {"doubts": ["The rate is the singlet path's, which the reactants in their lowest spins can reach only by a change of spin. That crossing wasn't calculated, and can make it far slower.", "The triplet path, which the reactants enter with no crossing, gives a log10 rate constant of -18.9 at 300 °C in ωB97M-V, which is what would remain if they never crossed on the way in."]}, "run_times": ["search over shapes, conformers and spins, with the learned potential OrbMol-v2, 3 runs (6 to 23 atoms): 12 to 181 s each on 4 vCPUs (AMD EPYC).", "ωB97X-D3(BJ) relaxations and vibrations, and single points in four functionals, in PySCF, 2 runs (17 to 23 atoms): 2,320 to 2,721 s each on 16 vCPUs (AMD EPYC).", "ωB97X-D3(BJ) relaxations and vibrations, and single points in four functionals, in PySCF (6 atoms): 31 s on 4 vCPUs (AMD EPYC).", "search for a reaction's path, with the learned potential OrbMol-v2, 4 runs (23 atoms): 737 to 978 s each on 16 vCPUs (AMD EPYC).", "ωB97X-D3(BJ) saddle search and vibrations, and single points in four functionals, in PySCF, 2 runs (23 atoms): 1,689 to 4,049 s each on 8 vCPUs (AMD EPYC, Intel Xeon).", "ωB97X-D3(BJ) relaxation of a complex, its vibrations, and single points in four functionals, in PySCF (23 atoms): 3,890 s on 8 vCPUs (Intel Xeon)."]}